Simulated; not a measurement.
{"formula": "Rb2EuI4", "space_group": "Pbam", "property": "orbital make-up of the electronic states", "method": {"name": "r²SCAN+rVV10, with Löwdin's projections of the states", "program": "our DFT code", "known_error": "In our tests on 61 crystals, our DFT code and VASP agreed within 0.05 eV on a centre and 1 point on a share nine times in ten, but another choice of orbitals often changes a share by 10 to 60% of itself, and typically moves a centre by 0.1 eV, or by 0.3 for an early metal's d and 0.7 for a metal's p."}, "notes": ["Our DFT code projects the states on free atoms' orbitals, made orthogonal by Löwdin's method, and our own script averages over energy, so counts and shares are approximate.", "A shell's centre is the mean energy of the middle 80% of its filled states, over all its element's atoms, and its marks are the means around their 10% and 90% points. Its count includes its share of the bonds, so a formally empty shell has one too.", "Energies are from the valence-band top, and states are counted down to −12 eV, or −17 for Rb 4p, Eu 5d and I 5p. A shell may have gaps between its marks, so its centre is a mean and needn't be a level. Weight in a distant band can pull a mark far out, and the centre too.", "The shares of the highest filled and the lowest empty state are means over any states that are degenerate with them. Those within 0.3 eV can differ, since a flatter band nearby can outweigh that state.", "The rest of the states lies in shells that aren't named, such as most elements' outer s, or in no orbital, as between the atoms. At the lowest empty state it is so large that the named shells are a poor description. Most metals' empty p shells aren't projected on, so their neighbours' counts and shares take in part of that weight.", "The d shell of Eu is wide enough to take in part of the neighbours' states, so its weight in the filled states can be too high.", "These states are calculated without spin–orbit coupling, which would split Eu 4f, I 5p and Rb 4p.", "The remaining notes are on the crystal's structure and ground state.", "r²SCAN can make the volume of a compound of divalent Eu 5% too small.", "r²SCAN puts europium's filled 4f states too high, so the real gap may be much wider than r²SCAN's.", "With spin–orbit coupling a gap in r²SCAN+rVV10 is usually too narrow, so it needn't be nearer the real one than the gap without.", "r²SCAN+rVV10 can choose the wrong magnetic order, or give one to a crystal that really has none."], "caution": "The crystal's structure or ground state is in some doubt; see the notes after the results.", "structure": {"cell": {"a": 9.085, "b": 14.446, "c": 4.954}, "sites": [["Rb", "4g", 0.0866, 0.3214, 0], ["Eu", "2b", 0, 0, 0.5], ["I", "4g", 0.2254, 0.053, 0], ["I", "4h", 0.1312, 0.7947, 0.5]], "relaxed_in": "r²SCAN+rVV10", "starting_structure": "a guess, made by putting other elements into another crystal's structure, and relaxing or resizing it with learned potentials"}, "values": {"filled_shells": {"Rb 4p": {"electrons_per_atom": 6.0, "centre_eV": -12.31, "lower_mark_eV": -12.4, "upper_mark_eV": -12.2}, "Eu 5d": {"electrons_per_atom": 1.2, "centre_eV": null, "lower_mark_eV": null, "upper_mark_eV": -3.3}, "Eu 4f": {"electrons_per_atom": 7.0, "centre_eV": -0.05, "lower_mark_eV": -0.1, "upper_mark_eV": 0.0}, "I 5p": {"electrons_per_atom": 5.5, "centre_eV": -3.58, "lower_mark_eV": -4.3, "upper_mark_eV": -3.0}}, "shares_within_0.3_eV_of_the_valence_band_top_percent": {"Eu 4f": 99, "I 5p": 1}, "shares_within_0.3_eV_of_the_conduction_band_bottom_percent": {"Eu 5d": 67, "I 5p": 3, "the rest": 30}, "shares_of_the_highest_filled_state_percent": {"Eu 4f": 97, "I 5p": 2}, "shares_of_the_lowest_empty_state_percent": {"Eu 5d": 42, "I 5p": 1, "the rest": 57}, "other_spins_edge_below_the_valence_band_top_eV": 2.69, "other_spins_edge_above_the_conduction_band_bottom_eV": 0.26, "top_and_bottom_have_opposite_spins": false}, "ground_state": {"method": "r²SCAN+rVV10", "program": "our DFT code", "energy_above_hull_meV_per_atom": 7, "magnetic_order": "ferromagnetic", "kind_of_order_is_decided_in_this_method": false}, "notes_on_the_results": {"notes": ["Part of Eu 5d lies far down, among the s bands, which pull its lower mark down to −13.8 eV, and can pull its centre too, which comes out at −5.39 eV, so neither is given as a value.", "The highest energy at which Rb 4p holds most of the states is −12.10 eV, and the next band begins 7.30 eV above that.", "The remaining notes are on the crystal's structure and ground state.", "The magnetic order is undecided, since the lowest states are too close to rank with confidence.", "The gap depends on the order: in r²SCAN+rVV10 and on the same k-points, another state, with opposed spins and no net moment, has a gap that is 0.08 eV wider."]}, "run_times": {"this_property": ["Our DFT code, r²SCAN+rVV10 single point with density of states (14 atoms, 45 k-points, 264-point k-mesh for the density of states, spin-polarised): 3.1 min on 16 vCPUs (Intel Xeon)."]}}